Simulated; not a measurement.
{"material": "Pm-3m LaMg(100) on P6₃/m Sr₃GaN₃(0001)", "family": "metals on semiconductors and insulators", "design": {"substrate": "Sr3GaN3", "film": "LaMg", "fit": 1}, "method": "One abrupt interface between two stoichiometric slabs in vacuum, at 0 K, with the film strained to the substrate. Indices are on the axes of each space group's standard setting. Each crystal was relaxed beforehand in r²SCAN+rVV10 in VASP. The learned potential PET-MAD ranked its faces and endings, and with D3 chose the arrangement, and but for magnetic metals and some other magnets set the film's thinning and inner displacements and each slab's far face, which DFT holds as they are. r²SCAN+rVV10 in our DFT code (PAW, 480 eV, dipole correction) relaxed up to 6 Å on each side of the interface, and the same atoms of each slab alone, for up to three pairs of endings. The values are those of the pair with the highest work of separation less the cost of its two cuts, which is the potential's less what the bare slabs gain in DFT. Band edges are those of the unstrained bulk crystals in HSE06, plus any spin–orbit shift from r²SCAN in VASP, lined up by the atoms' potentials in each slab's middle, and followed to the interface along any field there.", "check_against_measurements": {"summary": "The barriers were compared with published measurements on 249 pairs, whatever face was measured and with a pair's two barriers related by its measured gap, and were 0.45 eV off for electrons and 0.53 for holes (root mean square), with the largest misses on wide gaps. Their differences between two substrates under one metal beat predicting none, though for electrons only narrowly without the gaps of over 5 eV, but those between two metals on one substrate didn't: they were 0.44 eV off against 0.38, though 70% of those measured at 0.2 eV or more had the right sign. The works were compared with those of 62 pairs, mostly from liquid drops on ceramics or glass and then raised by 28% (the median by which the solid metals' calculated surface energies exceed their liquids' measured surface tensions), and were 0.76 J/m² too high on average, most of all on nitrides, SiC and diamond, and their differences were worse than predicting none (1.04 against 0.54 J/m²). The dipole is unchecked. Where two metals' barriers were calculated to differ by 0.65 eV or more, the measured difference was typically a third of that, so a ranking of metals is the calculation's, and may not hold in real contacts. The 25 electron barriers that were calculated at 0.6 eV or less, with 1.5 eV or more for holes, were 0.5 eV too low on average. About a fifth of the library was added after this comparison: most of its magnets, ordered alloys and semimetals, every crystal of over 24 atoms, and those with Pr, Nd or a noble gas. Eleven electron barriers with those metals, seven of them Cr's, were then 0.77 eV off, or 0.43 without Cr on BN, which was 2.2 eV too low. Three more were stopped unfinished.", "properties": {"electron barrier": {"bar": "missed, with an error in a change of substrate of 0.63 eV, against a bar of 0.40 and 1.31 for predicting no change", "least_change_taken_as_resolved": "0.65 eV"}, "hole barrier": {"bar": "missed, with an error in a change of substrate of 0.80 eV, against a bar of 0.40 and 1.71 for predicting no change", "least_change_taken_as_resolved": "0.8 eV"}}, "failed": {"a barrier's change between two metals on one substrate": "an error of 0.44 eV, against a bar of 0.40 and 0.38 for predicting no change", "work of separation": "an error in a change of 1.04 J/m², against a bar of 0.45 and 0.54 for predicting no change"}}, "known_limit": "Against measurements of liquid metals on crystals with a gap, this method's works of separation did worse than predicting no change. They are those of ideal, clean faces, and can be many times the measured ones, above all on diamond, SiC and nitrides.", "warnings": ["Nothing tests how far the two crystals would react in time, or whether this interface could be grown. Other faces, endings or oxygen contents can give very different values."], "caution": "Some of these results are doubtful; see the notes after them.", "substrate": {"formula": "Sr3GaN3", "space_group": "P6_3/m", "lattice_lengths_A": [7.549, 7.549, 5.401], "face": "(0001)", "cells_in_the_ending": 1, "outer_planes_before_relaxing": "Sr₃GaN₃, Sr₃GaN₃ at 2.7 Å", "on_the_relaxed_bare_face": "each element's outermost atom lies at a depth of 0.0 Å for Ga, 0.1 Å for Sr and 0.2 Å for N", "hse06_gap_eV": 1.42, "r2scan_rvv10_gap_without_spin_orbit_coupling_eV": 0.83, "spin_orbit_coupling_included": true, "bare_ionisation_energy_eV": 4.11, "bare_electron_affinity_eV": 2.69}, "film": {"formula": "LaMg", "space_group": "Pm-3m", "lattice_lengths_A": [3.963, 3.963, 3.963], "face": "(100)", "cells_in_the_ending": 1, "outer_planes_before_relaxing": "La, Mg at 2.0 Å", "on_the_relaxed_bare_face": "each element's outermost atom lies at a depth of 0.0 Å for La and 1.9 Å for Mg", "note": "The lattice lengths are the unstrained crystal's, and the bare levels the strained film's.", "bare_work_function_eV": 2.62}, "fit": "10 cells of LaMg(100) on 3 of Sr₃GaN₃(0001), with [001] along [11-20], in 148.0 Å² and 249 atoms; the film is strained by −1.0% and −4.8% in the plane and +4.5% along its normal", "values": {"electron_barrier_eV": -0.6, "hole_barrier_eV": 2.02, "work_of_separation_J_per_m2": 1.58, "shortest_distance_across_A": 2.27, "interface_dipole_eV": 0.53}, "standard_errors": {"electron_barrier_eV": 0.6, "hole_barrier_eV": 0.6, "interface_dipole_eV": 0.6}, "definitions": {"electron_barrier_eV": "The substrate's conduction edge less the Fermi level.", "hole_barrier_eV": "The Fermi level less the substrate's valence edge.", "work_of_separation_J_per_m2": "The energy to part the interface into two relaxed slabs, with the film still strained.", "shortest_distance_across_A": "The shortest distance between an atom of the substrate and one of the film.", "interface_dipole_eV": "How far joining raises the film's levels against the substrate's, from where a common vacuum level puts them.", "standard_errors": "Rough allowances for tied endings, a field in a slab, charge in r²SCAN's bands or a semimetal's gap on the k-mesh. They aren't statistical, and leave out the method's own error."}, "search": ["the learned potential PET-MAD, with D3's dispersion, relaxed 32 placings of 2 pairs of endings, and has a work of separation of 1.61 J/m² for this one", "Sr₃GaN₃ ends, before relaxing and in one cell of its face, in Sr₃GaN₃, Sr₃GaN₃ at 2.7 Å", "LaMg ends, before relaxing and in one cell of its face, in La, Mg at 2.0 Å"], "other_endings": ["in the same DFT with LaMg ending in Mg, La at 2.0 Å, which ranks 0.37 J/m² behind: electron barrier −0.36 eV, hole barrier 1.78 eV, dipole +1.09 eV and work of separation 1.20 J/m², with a bare work function of 3.42 eV for LaMg and Mg–N nearest across (its joined cell's furthest atom, of Mg, moved 1.30 Å; less sure, for charge in r²SCAN's own bands, a negative barrier and a rearranged joined cell)"], "bonding": "shortest distance across 2.27 Å (La–N, the film's atom first); contacts within 1.17 times their covalent radii and 0.7 Å of both atoms' shortest: La–N 7.4 per nm² at 2.27–2.49 Å, La–Ga 1.4 per nm² at 2.98–3.11 Å, La–Sr 0.7 per nm² at 3.90 Å", "structure": {"cell_A": [[7.549, 0.0, 0.0], [-3.774, 19.612, 0.0], [0.0, 0.0, 48.0]], "symbols": "Sr Sr Sr Ga N N N Sr Sr Sr Ga N N N Sr Sr Sr Ga N N N Sr Sr Sr Ga N N N Sr Sr Sr Ga N N N Sr Sr Sr Ga N N N Sr Sr Sr Ga N N N Sr Sr Sr Ga N N N Sr Sr Sr Ga N N N Sr Sr Sr Ga N N N Sr Sr Sr Ga N N N Sr Sr Sr Ga N N N Sr Sr Sr Ga N N N Sr Sr Sr Ga N N N Sr Sr Sr Ga N N N Sr Sr Sr Ga N N N Sr Sr Sr Ga N N N Sr Sr Sr Ga N N N Sr Sr Sr Ga N N N Sr Sr Sr Ga N N N Sr Sr Sr Ga N N N Sr Sr Sr Ga N N N Sr Sr Sr Ga N N N Sr Sr Sr Ga N N N Sr Sr Sr Ga N N N Sr Sr Sr Ga N N N Sr Sr Sr Ga N N N Mg La Mg La Mg La Mg La Mg La Mg La Mg La Mg La Mg La Mg La Mg La Mg La Mg La Mg La Mg La Mg La Mg La Mg La Mg La Mg La Mg La Mg La Mg La Mg La Mg La Mg La Mg La Mg La Mg La Mg La", "substrate_atoms": 189, "positions_from_the_learned_potential_A": [[5.32, 4.7, 6.68], [1.41, 6.11, 6.67], [0.81, 2.26, 6.67], [3.77, 2.18, 6.52], [2.89, 3.89, 6.69], [5.69, 2.08, 6.69], [2.72, 0.56, 6.69], [5.91, 1.87, 9.32], [2.44, 0.48, 9.32], [2.97, 4.19, 9.32], [-0.0, 4.36, 9.29], [0.78, 2.62, 9.3], [5.65, 4.55, 9.3], [1.12, 5.91, 9.3], [5.4, 4.68, 12.02], [1.35, 6.06, 12.02], [0.8, 2.34, 12.02], [3.77, 2.18, 12.02], [2.97, 3.91, 12.02], [5.68, 2.01, 12.02], [2.68, 0.62, 12.02], [5.92, 1.86, 14.72], [2.42, 0.48, 14.72], [2.98, 4.2, 14.72], [-0.0, 4.36, 14.72], [0.8, 2.62, 14.72], [5.65, 4.53, 14.72], [1.1, 5.92, 14.72], [5.4, 4.68, 17.42], [1.35, 6.06, 17.42], [0.8, 2.34, 17.42], [3.77, 2.18, 17.42], [2.97, 3.91, 17.42], [5.68, 2.01, 17.42], [2.68, 0.62, 17.42], [5.92, 1.86, 20.12], [2.42, 0.48, 20.12], [2.98, 4.2, 20.12], [-0.0, 4.36, 20.12], [0.8, 2.62, 20.12], [5.65, 4.53, 20.12], [1.1, 5.92, 20.12], [5.4, 4.68, 22.82], [1.35, 6.06, 22.82], [0.8, 2.34, 22.82], [3.77, 2.18, 22.82], [2.97, 3.91, 22.82], [5.68, 2.01, 22.82], [2.68, 0.62, 22.82], [5.89, 1.85, 25.5], [2.46, 0.5, 25.48], [3.03, 4.22, 25.35], [0.03, 4.38, 25.52], [0.82, 2.65, 25.54], [5.68, 4.56, 25.54], [1.11, 5.96, 25.53], [5.43, 4.68, 28.05], [1.44, 6.29, 27.98], [0.82, 2.27, 28.01], [3.86, 2.22, 28.22], [3.77, 3.09, 30.12], [5.89, 1.87, 28.34], [2.72, 0.55, 28.56], [1.55, 11.24, 6.68], [-2.37, 12.64, 6.67], [4.58, 8.8, 6.67], [-0.0, 8.71, 6.52], [-0.88, 10.42, 6.69], [1.91, 8.62, 6.69], [-1.05, 7.1, 6.69], [2.14, 8.41, 9.32], [-1.34, 7.02, 9.32], [-0.8, 10.72, 9.32], [3.77, 10.9, 9.29], [4.55, 9.15, 9.3], [1.87, 11.09, 9.3], [4.89, 12.44, 9.3], [1.63, 11.22, 12.02], [-2.42, 12.6, 12.02], [4.57, 8.88, 12.02], [-0.0, 8.72, 12.02], [-0.8, 10.45, 12.02], [1.9, 8.55, 12.02], [-1.1, 7.15, 12.02], [2.15, 8.4, 14.72], [6.2, 7.02, 14.72], [-0.8, 10.74, 14.72], [3.77, 10.9, 14.72], [4.58, 9.16, 14.72], [1.87, 11.07, 14.72], [4.87, 12.46, 14.72], [1.63, 11.22, 17.42], [-2.42, 12.6, 17.42], [4.57, 8.88, 17.42], [-0.0, 8.72, 17.42], [-0.8, 10.45, 17.42], [1.9, 8.55, 17.42], [-1.1, 7.15, 17.42], [2.15, 8.4, 20.12], [6.2, 7.02, 20.12], [-0.8, 10.74, 20.12], [3.77, 10.9, 20.12], [4.58, 9.16, 20.12], [1.87, 11.07, 20.12], [4.87, 12.46, 20.12], [1.63, 11.22, 22.82], [-2.42, 12.6, 22.82], [4.57, 8.88, 22.82], [-0.0, 8.72, 22.82], [-0.8, 10.45, 22.82], [1.9, 8.55, 22.82], [-1.1, 7.15, 22.82], [2.13, 8.42, 25.42], [-1.35, 7.03, 25.43], [-0.83, 10.71, 25.42], [3.74, 10.88, 25.56], [4.56, 9.15, 25.58], [1.83, 11.06, 25.56], [4.84, 12.43, 25.59], [1.39, 11.29, 28.06], [5.01, 12.44, 28.14], [4.6, 8.62, 28.11], [0.03, 8.68, 28.96], [-1.0, 10.37, 28.62], [1.98, 8.76, 28.52], [-0.96, 7.0, 28.49], [-2.22, 17.78, 6.68], [1.41, 19.18, 6.67], [0.81, 15.34, 6.67], [3.77, 15.25, 6.52], [2.89, 16.96, 6.69], [-1.86, 15.15, 6.69], [2.72, 13.64, 6.69], [-1.64, 14.94, 9.32], [2.44, 13.56, 9.32], [2.97, 17.26, 9.32], [-0.0, 17.43, 9.29], [0.78, 15.69, 9.3], [-1.9, 17.63, 9.3], [1.12, 18.98, 9.3], [-2.15, 17.75, 12.02], [1.35, 19.13, 12.02], [0.8, 15.41, 12.02], [3.77, 15.25, 12.02], [2.97, 16.99, 12.02], [-1.87, 15.08, 12.02], [2.68, 13.69, 12.02], [-1.63, 14.93, 14.72], [2.42, 13.55, 14.72], [2.98, 17.27, 14.72], [-0.0, 17.43, 14.72], [0.8, 15.7, 14.72], [-1.9, 17.6, 14.72], [1.1, 19.0, 14.72], [-2.15, 17.75, 17.42], [1.35, 19.13, 17.42], [0.8, 15.41, 17.42], [3.77, 15.25, 17.42], [2.97, 16.99, 17.42], [-1.87, 15.08, 17.42], [2.68, 13.69, 17.42], [-1.63, 14.93, 20.12], [2.42, 13.55, 20.12], [2.98, 17.27, 20.12], [-0.0, 17.43, 20.12], [0.8, 15.7, 20.12], [-1.9, 17.6, 20.12], [1.1, 19.0, 20.12], [-2.15, 17.75, 22.82], [1.35, 19.13, 22.82], [0.8, 15.41, 22.82], [3.77, 15.25, 22.82], [2.97, 16.99, 22.82], [-1.87, 15.08, 22.82], [2.68, 13.69, 22.82], [-1.62, 14.9, 25.55], [2.41, 13.57, 25.46], [3.02, 17.27, 25.49], [0.01, 17.41, 25.57], [0.83, 15.69, 25.62], [-1.89, 17.58, 25.64], [1.11, 18.97, 25.61], [-2.12, 17.75, 28.23], [1.35, 19.08, 28.18], [0.83, 15.4, 28.17], [3.85, 15.2, 28.86], [2.98, 16.98, 28.56], [-1.79, 14.92, 28.45], [2.64, 13.61, 28.52], [-3.02, 19.47, 41.48], [2.64, 17.51, 39.39], [-3.02, 19.47, 37.31], [2.58, 17.52, 35.25], [-3.34, 19.59, 33.18], [2.84, 17.28, 30.94], [0.75, 19.47, 41.48], [-1.14, 17.51, 39.39], [0.75, 19.47, 37.31], [-1.13, 17.54, 35.12], [4.82, 0.1, 33.18], [-0.94, 17.48, 32.04], [0.75, 3.78, 41.48], [6.41, 1.82, 39.39], [0.75, 3.78, 37.31], [6.48, 1.84, 35.44], [0.54, 3.65, 33.02], [5.93, 2.18, 30.66], [4.53, 3.78, 41.48], [2.64, 1.82, 39.39], [4.53, 3.78, 37.31], [2.59, 1.8, 35.17], [4.74, 3.65, 33.43], [2.56, 1.16, 30.83], [0.75, 7.7, 41.48], [6.41, 5.74, 39.39], [0.75, 7.71, 37.31], [6.42, 5.79, 35.25], [0.74, 7.77, 33.24], [-0.98, 6.44, 30.82], [4.53, 7.7, 41.48], [2.64, 5.74, 39.39], [4.53, 7.71, 37.31], [2.61, 5.71, 35.18], [4.52, 7.76, 33.07], [2.96, 4.96, 31.11], [0.75, 11.62, 41.48], [-1.14, 9.67, 39.39], [0.75, 11.63, 37.31], [-1.17, 9.73, 35.22], [0.86, 11.72, 33.18], [-1.22, 10.38, 31.0], [4.53, 11.62, 41.48], [2.64, 9.67, 39.39], [4.53, 11.63, 37.31], [2.66, 9.68, 35.25], [4.34, 11.81, 33.15], [2.41, 9.17, 30.84], [0.75, 15.55, 41.48], [-1.14, 13.59, 39.39], [0.75, 15.55, 37.31], [-1.14, 13.59, 35.2], [1.01, 15.29, 33.24], [-1.41, 14.53, 30.84], [4.53, 15.55, 41.48], [2.64, 13.59, 39.39], [4.53, 15.55, 37.31], [2.63, 13.53, 35.45], [4.27, 15.41, 33.34], [2.53, 13.38, 30.89]], "relaxed_positions_A": [[5.32, 4.7, 6.68], [1.41, 6.11, 6.67], [0.81, 2.26, 6.67], [3.77, 2.18, 6.52], [2.89, 3.89, 6.69], [5.69, 2.08, 6.69], [2.72, 0.56, 6.69], [5.91, 1.87, 9.32], [2.44, 0.48, 9.32], [2.97, 4.19, 9.32], [-0.0, 4.36, 9.29], [0.78, 2.62, 9.3], [5.65, 4.55, 9.3], [1.12, 5.91, 9.3], [5.4, 4.68, 12.02], [1.35, 6.06, 12.02], [0.8, 2.34, 12.02], [3.77, 2.18, 12.02], [2.97, 3.91, 12.02], [5.68, 2.01, 12.02], [2.68, 0.62, 12.02], [5.92, 1.86, 14.72], [2.42, 0.48, 14.72], [2.98, 4.2, 14.72], [0.0, 4.36, 14.72], [0.8, 2.62, 14.72], [5.65, 4.53, 14.72], [1.1, 5.92, 14.72], [5.4, 4.68, 17.42], [1.35, 6.06, 17.42], [0.8, 2.34, 17.42], [3.77, 2.18, 17.42], [2.97, 3.91, 17.42], [5.68, 2.01, 17.42], [2.68, 0.62, 17.42], [5.92, 1.86, 20.12], [2.42, 0.48, 20.12], [2.98, 4.2, 20.12], [0.0, 4.36, 20.12], [0.8, 2.62, 20.12], [5.65, 4.53, 20.12], [1.1, 5.92, 20.12], [5.4, 4.68, 22.82], [1.35, 6.06, 22.82], [0.8, 2.34, 22.82], [3.77, 2.18, 22.82], [2.97, 3.91, 22.82], [5.68, 2.01, 22.82], [2.68, 0.62, 22.82], [5.9, 1.87, 25.51], [2.49, 0.51, 25.52], [3.03, 4.23, 25.36], [0.03, 4.36, 25.51], [0.83, 2.64, 25.5], [5.69, 4.53, 25.48], [1.09, 5.94, 25.5], [5.4, 4.73, 28.0], [1.44, 6.23, 27.97], [0.82, 2.26, 28.01], [3.88, 2.22, 28.09], [3.72, 3.2, 29.93], [5.9, 1.87, 28.28], [2.78, 0.56, 28.44], [1.55, 11.24, 6.68], [-2.37, 12.64, 6.67], [4.58, 8.8, 6.67], [-0.0, 8.71, 6.52], [-0.88, 10.42, 6.69], [1.91, 8.62, 6.69], [-1.05, 7.1, 6.69], [2.14, 8.41, 9.32], [-1.34, 7.02, 9.32], [-0.8, 10.72, 9.32], [3.77, 10.9, 9.29], [4.55, 9.15, 9.3], [1.87, 11.09, 9.3], [4.89, 12.44, 9.3], [1.63, 11.22, 12.02], [-2.42, 12.6, 12.02], [4.57, 8.88, 12.02], [0.0, 8.72, 12.02], [-0.8, 10.45, 12.02], [1.9, 8.55, 12.02], [-1.1, 7.15, 12.02], [2.15, 8.4, 14.72], [6.2, 7.02, 14.72], [-0.8, 10.74, 14.72], [3.77, 10.9, 14.72], [4.58, 9.16, 14.72], [1.87, 11.07, 14.72], [4.87, 12.46, 14.72], [1.63, 11.22, 17.42], [-2.42, 12.6, 17.42], [4.57, 8.88, 17.42], [0.0, 8.72, 17.42], [-0.8, 10.45, 17.42], [1.9, 8.55, 17.42], [-1.1, 7.15, 17.42], [2.15, 8.4, 20.12], [6.2, 7.02, 20.12], [-0.8, 10.74, 20.12], [3.77, 10.9, 20.12], [4.58, 9.16, 20.12], [1.87, 11.07, 20.12], [4.87, 12.46, 20.12], [1.63, 11.22, 22.82], [-2.42, 12.6, 22.82], [4.57, 8.88, 22.82], [0.0, 8.72, 22.82], [-0.8, 10.45, 22.82], [1.9, 8.55, 22.82], [-1.1, 7.15, 22.82], [2.14, 8.39, 25.44], [-1.37, 7.02, 25.45], [-0.82, 10.71, 25.44], [3.74, 10.89, 25.51], [4.57, 9.19, 25.52], [1.84, 11.07, 25.54], [4.84, 12.45, 25.53], [1.42, 11.28, 28.07], [5.07, 12.49, 28.06], [4.55, 8.64, 28.06], [-0.0, 8.67, 28.82], [-1.01, 10.35, 28.56], [1.95, 8.75, 28.5], [-0.96, 7.0, 28.43], [-2.22, 17.78, 6.68], [1.41, 19.18, 6.67], [0.81, 15.34, 6.67], [3.77, 15.25, 6.52], [2.89, 16.96, 6.69], [-1.86, 15.15, 6.69], [2.72, 13.64, 6.69], [-1.64, 14.94, 9.32], [2.44, 13.56, 9.32], [2.97, 17.26, 9.32], [-0.0, 17.43, 9.29], [0.78, 15.69, 9.3], [-1.9, 17.63, 9.3], [1.12, 18.98, 9.3], [-2.15, 17.75, 12.02], [1.35, 19.13, 12.02], [0.8, 15.41, 12.02], [3.77, 15.25, 12.02], [2.97, 16.99, 12.02], [-1.87, 15.08, 12.02], [2.68, 13.69, 12.02], [-1.63, 14.93, 14.72], [2.42, 13.55, 14.72], [2.98, 17.27, 14.72], [0.0, 17.43, 14.72], [0.8, 15.7, 14.72], [-1.9, 17.6, 14.72], [1.1, 19.0, 14.72], [-2.15, 17.75, 17.42], [1.35, 19.13, 17.42], [0.8, 15.41, 17.42], [3.77, 15.25, 17.42], [2.97, 16.99, 17.42], [-1.87, 15.08, 17.42], [2.68, 13.69, 17.42], [-1.63, 14.93, 20.12], [2.42, 13.55, 20.12], [2.98, 17.27, 20.12], [0.0, 17.43, 20.12], [0.8, 15.7, 20.12], [-1.9, 17.6, 20.12], [1.1, 19.0, 20.12], [-2.15, 17.75, 22.82], [1.35, 19.13, 22.82], [0.8, 15.41, 22.82], [3.77, 15.25, 22.82], [2.97, 16.99, 22.82], [-1.87, 15.08, 22.82], [2.68, 13.69, 22.82], [-1.62, 14.92, 25.55], [2.41, 13.57, 25.47], [3.02, 17.26, 25.52], [0.01, 17.42, 25.53], [0.83, 15.7, 25.58], [-1.88, 17.59, 25.61], [1.13, 18.97, 25.55], [-2.11, 17.78, 28.24], [1.39, 19.09, 28.16], [0.83, 15.38, 28.15], [3.85, 15.21, 28.83], [2.98, 16.96, 28.54], [-1.77, 14.96, 28.45], [2.68, 13.6, 28.5], [-3.08, 19.45, 41.54], [2.58, 17.49, 39.46], [-3.08, 19.45, 37.38], [2.59, 17.51, 35.33], [-3.39, 19.66, 33.09], [2.75, 17.3, 30.87], [0.7, 19.45, 41.54], [-1.19, 17.49, 39.46], [0.7, 19.45, 37.38], [-1.21, 17.52, 35.17], [4.8, 0.09, 33.21], [-1.02, 17.52, 31.98], [0.7, 3.76, 41.54], [6.36, 1.8, 39.46], [0.7, 3.76, 37.38], [6.4, 1.78, 35.56], [0.42, 3.6, 33.14], [5.94, 2.27, 30.57], [4.47, 3.76, 41.54], [2.58, 1.8, 39.46], [4.47, 3.76, 37.38], [2.56, 1.76, 35.23], [4.71, 3.58, 33.44], [2.65, 1.12, 30.71], [0.7, 7.68, 41.54], [6.36, 5.72, 39.46], [0.7, 7.68, 37.38], [6.36, 5.72, 35.33], [0.63, 7.73, 33.31], [-1.04, 6.49, 30.73], [4.47, 7.68, 41.54], [2.58, 5.72, 39.46], [4.47, 7.68, 37.38], [2.57, 5.68, 35.2], [4.51, 7.77, 33.14], [2.84, 4.91, 31.13], [0.7, 11.6, 41.54], [-1.19, 9.64, 39.46], [0.7, 11.6, 37.38], [-1.22, 9.69, 35.28], [0.8, 11.7, 33.23], [-1.24, 10.39, 30.91], [4.47, 11.6, 41.54], [2.58, 9.64, 39.46], [4.47, 11.6, 37.38], [2.59, 9.67, 35.29], [4.32, 11.74, 33.23], [2.33, 9.03, 30.81], [0.7, 15.52, 41.54], [-1.19, 13.56, 39.46], [0.7, 15.53, 37.38], [-1.18, 13.59, 35.25], [0.94, 15.31, 33.26], [-1.4, 14.44, 30.78], [4.47, 15.52, 41.54], [2.58, 13.56, 39.46], [4.47, 15.53, 37.38], [2.58, 13.53, 35.5], [4.24, 15.4, 33.33], [2.53, 13.31, 30.85]], "largest_force_eV_per_A": 0.075}, "notes_on_the_results": {"warnings": ["The Fermi level has reached r²SCAN's own conduction band, whose carriers hold it back, so the barriers are less sure. The edges are read just behind the relaxed atoms.", "A negative barrier's size isn't reliable, since the edges were corrected after the charge had settled, and the k-mesh misses the band's extremum. It means that there is little or no barrier, and that the other is about the gap.", "The joined cell has rearranged, moving an atom of N in Sr₃GaN₃ by 2.0 Å, and another search could end elsewhere."]}, "run_times": ["structure search with the learned potential PET-MAD and D3 (249 atoms): 591 s on 16 vCPUs (AMD EPYC).", "r²SCAN+rVV10 potentials and edges of a bulk crystal in our DFT code (14 atoms): 10 s on 16 vCPUs (AMD EPYC).", "HSE06 band edges of a bulk crystal in our DFT code (14 atoms): 19 s on 16 vCPUs (AMD EPYC).", "r²SCAN+rVV10 relaxation of a slab in our DFT code, 2 runs (189 to 249 atoms): 257 to 1,648 s each on 16 vCPUs (AMD EPYC).", "r²SCAN+rVV10 single point of a slab in our DFT code (249 atoms): 329 s on 60 vCPUs (AMD EPYC).", "r²SCAN+rVV10 single point of a slab in our DFT code (189 atoms): 284 s on 16 vCPUs (Intel Xeon).", "r²SCAN+rVV10 relaxation of a slab in our DFT code, 4 runs (60 to 249 atoms): 162 to 10,740 s each on 16 vCPUs (AMD EPYC).", "r²SCAN+rVV10 single point of a slab in our DFT code, 2 runs (60 atoms): 160 to 170 s each on 16 vCPUs (AMD EPYC).", "r²SCAN+rVV10 single point of a slab in our DFT code (249 atoms): 1,152 s on 60 vCPUs (AMD EPYC)."]}